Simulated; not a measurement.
{"subject": "Segregation of Ni to the Σ9 (114)[1-10] symmetric tilt boundary of Mo (bcc)", "series": ["Guests at the Σ9 (114)[1-10] symmetric tilt boundary of Mo (bcc), in which the guest changes", "Ni at the grain boundaries of Mo (bcc), in which the boundary changes", "Ni at the Σ9 (114)[1-10] symmetric tilt boundary of bcc metals, in which the host changes"], "method": "Plane-wave PAW r²SCAN, at a cutoff of 480 eV, with no spin–orbit coupling, zero-point energy or entropy. The periodic cell has 144 sites and one guest for every 0.84 nm² of the boundary, 8.9 Å from its images. Its size is fixed, and its second boundary, whose atoms are held, is 13.6 Å away. The learned potential PET-MAD proposed forms at the boundary from 31 starts. r²SCAN relaxed 8 of those forms, mostly the likeliest to be lowest. The perfect crystal, in a cell of 128 sites, was searched likewise. The starts had the guest both on sites and in holes, and an atom that it replaces goes to the perfect crystal. A guest beside a vacancy wasn't tried, and a large one may lie lower there. Relaxations ran to 0.015 eV/Å, looser than the program's default, on 5 k-points with a Gaussian smearing of 0.25 eV. Each energy is a single point on 24 k-points, at a smearing of 0.15 eV, with a search for lower electronic states, extrapolated to no smearing. In those the program solves a few k-points and interpolates to the rest, which isn't its default, and the search's trials take a coarser mesh. The other cells' meshes are about as dense. The other methods are such single points on r²SCAN's lowest structures, scaled to their own volume of Mo: PBEsol (360 eV, lengths × 0.9932) and RPBE (360 eV, lengths × 1.008). Neighbours are an element's atoms up to 1.25 times as far as its nearest. A segregation energy is a form's energy less that of the guest's lowest form in the perfect crystal, so a negative one means that the boundary binds it. Whether the guest would dissolve or precipitate isn't tested.", "known_errors": "In our tests on 14 cases in metals, twice the area moved the lowest segregation energy by 0.04 eV on average (6% of the mean size, and at most 0.20 eV), and the change in the work of separation by 0.05 eV on average (5% of the mean size, and at most 0.39 eV). Harder searches on other potentials found a form over 0.05 eV lower, in the bulk or at the boundary, in none of 40 random cases, and on the faces in 1 of 40.", "lab_check": "This sort missed its lab check, of segregation energies in metals. Differences between guests' enthalpies in one metal were off by 0.43 eV, or 139% of their measured size. The median of three of our higher-energy boundaries stood for a polycrystal. Ours is the lowest site's energy at 0 K, while a measurement is made hot, and averages over many sites.", "clean_boundary": {"method": "r²SCAN", "crystal": "bcc", "sigma": 9, "disorientation_deg": 38.94, "energy_J_m2": 2.092, "excess_volume_A": 0.28, "work_of_separation_J_m2": 4.62, "roomiest_hole_radius_A": 2.16, "roomiest_hole_radius_in_the_bulk_A": 1.76, "repeat_in_coincidence_cells": 1, "found_by": "A search of 4,079 trials on interatomic potentials, ranked by the learned PET-MAD, varied the grains' slide, the boundary's number of atoms and its repeat, at the crystal's composition. r²SCAN relaxed the lowest candidates, and this is the lowest of those that ended soundly, or the simplest that ties with it."}, "in_the_perfect_crystal": [{"form": "in place of Mo", "r²SCAN": {"site_without_the_guest": {"neighbours": "14 Mo at a mean 2.91 Å", "Voronoi_volume_A3": 15.6}, "guest_to_neighbours_A": {"Mo": [2.73, 2.73, 2.73, 2.73, 2.73, 2.74, 2.74, 2.74, 3.09, 3.09, 3.1, 3.1, 3.1, 3.1]}, "guest_Voronoi_volume_A3": 15.5, "largest_move_of_the_host_A": 0.06, "guest_Bader_charge_e": -0.45}}], "at_the_boundary": [{"form": "in place of Mo, on the plane (the tightest site)", "such_places_per_nm2": 4.75, "r²SCAN": {"site_without_the_guest": {"neighbours": "11 Mo at a mean 2.78 Å", "Voronoi_volume_A3": 15.1}, "guest_to_neighbours_A": {"Mo": [2.46, 2.5, 2.62, 2.62, 2.64, 2.64, 2.65, 2.87, 2.88, 2.9, 2.9]}, "guest_Voronoi_volume_A3": 13.9, "largest_move_of_the_host_A": 0.19, "guest_Bader_charge_e": -0.76, "segregation_energy_eV": -1.51}}, {"form": "interstitial, on the plane", "such_places_per_nm2": 9.5, "r²SCAN": {"nearest_site_of_the_clean_cell_A": 1.49, "guest_to_neighbours_A": {"Mo": [2.3, 2.43, 2.46, 2.47, 2.49, 2.53, 2.68]}, "guest_Voronoi_volume_A3": 14.1, "largest_move_of_the_host_A": 0.86, "guest_Bader_charge_e": -0.68, "segregation_energy_eV": -0.99}}, {"form": "in place of Mo, 1.3 Å from the plane", "such_places_per_nm2": 4.75, "r²SCAN": {"site_without_the_guest": {"neighbours": "11 Mo at a mean 2.84 Å", "Voronoi_volume_A3": 16.3}, "guest_off_that_site_A": 0.37, "guest_to_neighbours_A": {"Mo": [2.42, 2.61, 2.61, 2.67, 2.67, 2.74, 2.75, 2.82, 2.92, 2.92, 2.96]}, "guest_Voronoi_volume_A3": 14.9, "largest_move_of_the_host_A": 0.37, "guest_Bader_charge_e": -0.67, "segregation_energy_eV": -0.93}}, {"form": "in place of Mo, 1.9 Å from the plane", "such_places_per_nm2": 4.75, "r²SCAN": {"site_without_the_guest": {"neighbours": "9 Mo at a mean 2.82 Å", "Voronoi_volume_A3": 16.7}, "guest_to_neighbours_A": {"Mo": [2.53, 2.58, 2.6, 2.63, 2.63, 2.77, 2.97, 3.01, 3.02]}, "guest_Voronoi_volume_A3": 16.2, "largest_move_of_the_host_A": 0.13, "guest_Bader_charge_e": -0.55, "segregation_energy_eV": -0.51}}, {"form": "interstitial, 1.4 Å from the plane", "such_places_per_nm2": 4.75, "r²SCAN": {"nearest_site_of_the_clean_cell_A": 1.11, "guest_to_neighbours_A": {"Mo": [2.21, 2.31, 2.48, 2.5, 2.57, 2.69, 2.74]}, "guest_Voronoi_volume_A3": 13.7, "largest_move_of_the_host_A": 1.1, "guest_Bader_charge_e": -0.73, "segregation_energy_eV": -0.29}}, {"form": "interstitial, 1.2 Å from the plane", "such_places_per_nm2": 4.75, "r²SCAN": {"nearest_site_of_the_clean_cell_A": 1.49, "guest_to_neighbours_A": {"Mo": [2.2, 2.34, 2.5, 2.51, 2.57, 2.64]}, "guest_Voronoi_volume_A3": 13.9, "largest_move_of_the_host_A": 0.71, "guest_Bader_charge_e": -0.68, "segregation_energy_eV": -0.27}}, {"form": "in place of Mo, 0.3 Å from the plane (the roomiest site)", "such_places_per_nm2": 4.75, "r²SCAN": {"site_without_the_guest": {"neighbours": "12 Mo at a mean 3.05 Å", "Voronoi_volume_A3": 19.3}, "guest_off_that_site_A": 0.48, "guest_to_neighbours_A": {"Mo": [2.72, 2.77, 2.89, 2.9, 2.91, 2.91, 2.91, 3.0, 3.18, 3.18, 3.3, 3.31, 3.36]}, "guest_Voronoi_volume_A3": 19.0, "largest_move_of_the_host_A": 0.11, "guest_Bader_charge_e": -0.25, "segregation_energy_eV": -0.14}}], "lowest_form": {"segregation_energy_eV": {"r²SCAN": -1.51, "PBEsol": -1.45, "RPBE": -1.28}, "agreement": "The methods agree on the sign. In r²SCAN, PBEsol and RPBE the boundary binds the guest. They span 0.23 eV, or 15% of the largest."}, "cohesion": {"method": "The cell is parted at the weakest cut that was found for the clean boundary (others may be as weak) by 13 Å of vacuum, with a dipole correction, and relaxed. The change in the work of separation is the guest's energy on the faces less that in its lowest form at the boundary (Rice and Wang's measure), so a positive one strengthens it and a negative one embrittles it. This is ideal brittle parting, with no plasticity, and it matters only as far as the guest gathers there. r²SCAN relaxed 3 of the potential's forms on the faces.", "lab_check": "This sort passed its lab check, of the sign of a guest's effect on cohesion in metals. Most of those measurements are loose, and the size of the change is unchecked.", "with_the_guest_in_its_lowest_form_on_or_just_under_either_face": {"form": "added, 0.5 Å beyond the outermost plane of a face", "r²SCAN": {"guest_to_neighbours_A": {"Mo": [2.46, 2.52, 2.52, 2.58, 2.66, 3.01, 3.01]}, "largest_move_of_the_host_A": 0.1, "guest_Bader_charge_e": -0.59, "change_in_work_function_eV": 0.23, "segregation_energy_eV": -1.52}, "change_in_work_of_separation_eV_per_guest": {"r²SCAN": -0.01, "PBEsol": -0.03, "RPBE": -0.15}, "at_this_coverage": {"r²SCAN": {"J_m2": 0.0, "percent_of_the_clean_work": 0.0}}, "agreement": "In RPBE it lowers the work of separation of the boundary. In r²SCAN and PBEsol the value is within 0.05 eV of zero. They span 0.14 eV, or 93% of the largest."}, "with_the_guest_left_where_that_cut_finds_it": {"form": "in place of Mo, 0.3 Å beneath the outermost plane of a face", "r²SCAN": {"site_without_the_guest": {"neighbours": "5 Mo at a mean 2.65 Å"}, "guest_to_neighbours_A": {"Mo": [2.44, 2.53, 2.53, 2.55, 2.65]}, "largest_move_of_the_host_A": 0.09, "guest_Bader_charge_e": -0.63, "change_in_work_function_eV": 0.06, "segregation_energy_eV": -1.5}, "change_in_work_of_separation_eV_per_guest": {"r²SCAN": 0.01, "PBEsol": 0.0, "RPBE": -0.12}, "at_this_coverage": {"r²SCAN": {"J_m2": 0.0, "percent_of_the_clean_work": 0.0}}, "agreement": "In RPBE it lowers the work of this parting, which isn't the easiest. In r²SCAN and PBEsol the value is within 0.05 eV of zero. They span 0.13 eV, or 108% of the largest."}}, "structure": {"about": "The lowest form at the boundary, relaxed in r²SCAN, in Å, from the guest outwards. The boundary is normal to z.", "cell": [[8.912, 0.0, 0.0], [0.0, 9.452, 0.0], [0.0, 0.0, 27.294]], "atoms": "Ni 0.00 0.00 0.00; Mo 0.00 -1.53 -1.92; Mo 0.00 -1.60 1.92; Mo -2.21 0.52 1.32; Mo 2.21 0.52 1.32; Mo -2.21 0.63 -1.30; Mo 2.21 0.63 -1.30; Mo 0.00 2.65 0.05; Mo 0.00 1.04 2.67; Mo 0.00 1.12 -2.65; Mo 2.10 -2.00 0.12; Mo -2.11 -2.00 0.12; Mo 2.22 -0.99 -3.40; Mo -2.22 -0.99 -3.40; Mo -2.22 -1.07 3.43; Mo 2.22 -1.07 3.43; Mo 2.23 3.09 1.97; Mo -2.23 3.09 1.97; Mo 0.00 -4.10 -1.35; Mo 2.23 3.16 -1.99; Mo -2.23 3.17 -1.99; Mo 0.00 -4.18 1.37; Mo -4.45 0.04 0.00; Mo 0.00 -0.45 -4.91; Mo 0.00 -0.54 4.92; Mo 0.00 3.65 3.44; Mo 2.22 -3.58 -2.73; Mo -2.22 -3.58 -2.73; Mo -2.23 1.58 4.22; Mo 2.23 1.58 4.22; Mo 2.23 1.66 -4.20; Mo -2.23 1.66 -4.20; Mo 0.00 3.73 -3.43; Mo 2.22 -3.66 2.74; Mo -2.22 -3.66 2.74; Mo 4.46 -1.55 -2.00; Mo 4.46 -1.62 1.98; Mo 4.45 2.67 0.19; Mo -2.21 -4.72 -0.01; Mo 2.21 -4.72 -0.01; Mo 0.00 -3.06 -4.23; Mo 0.00 -3.15 4.25; Mo 4.46 1.06 2.76; Mo -4.46 1.15 -2.75; Mo 0.00 2.08 5.68; Mo 0.00 2.17 -5.67; Mo -4.46 -4.09 -1.35; Mo 4.46 -4.17 1.34; Mo 2.23 -2.54 -5.69; Mo -2.23 -2.54 -5.69; Mo 4.45 -0.45 -4.93; Mo -2.23 -2.64 5.70; Mo 2.23 -2.64 5.70; Mo 4.46 -0.54 4.93; Mo 4.46 3.66 3.43; Mo 4.46 3.74 -3.43; Mo 2.22 0.06 -6.39; Mo -2.22 0.06 -6.39; Mo -2.22 -0.03 6.41; Mo 2.22 -0.03 6.41; Mo -2.23 4.18 4.94; Mo 2.23 4.18 4.94; Mo 4.46 -3.05 -4.22; Mo 2.23 4.27 -4.93; Mo -2.23 4.27 -4.93; Mo -4.46 -3.14 4.24; Mo 0.00 -2.02 -7.20; Mo 0.00 -2.11 7.21; Mo -4.46 2.08 5.71; Mo -4.46 2.18 -5.70; Mo 0.00 -4.66 -6.40; Mo 0.00 0.60 -7.90; Mo 0.00 0.50 7.92; Mo 0.00 4.70 6.42; Mo 2.23 2.61 7.21; Mo -2.23 2.61 7.21; Mo 2.23 2.71 -7.19; Mo -2.23 2.71 -7.19; Mo -4.46 -2.02 -7.19; Mo -4.46 -2.11 7.21; Mo -2.23 -1.50 -8.67; Mo 2.23 -1.50 -8.67; Mo -4.46 -4.66 -6.40; Mo -4.45 0.60 -7.91; Mo -2.23 -1.60 8.67; Mo 2.23 -1.60 8.67; Mo -4.46 0.50 7.92; Mo -4.46 4.70 6.41; Mo -2.23 -4.13 -7.91; Mo 2.23 -4.13 -7.91; Mo 0.00 3.12 8.67; Mo -2.23 -4.23 7.92; Mo 2.23 -4.23 7.92; Mo 0.00 3.23 -8.67; Mo 2.23 1.10 -9.38; Mo -2.23 1.10 -9.38; Mo -2.23 1.00 9.39; Mo 2.23 1.00 9.39; Mo 0.00 -3.62 -9.38; Mo 0.00 -3.73 9.39; Mo 0.00 -0.96 -10.17; Mo -4.46 3.12 8.68; Mo 0.00 -1.07 10.19; Mo -4.45 3.23 -8.68; Mo 0.00 1.64 -10.87; Mo -4.46 -3.62 -9.38; Mo 0.00 1.53 10.90; Mo -4.46 -3.73 9.40; Mo -2.23 3.66 10.18; Mo 2.23 3.66 10.18; Mo -2.23 3.76 -10.17; Mo 2.23 3.76 -10.17; Mo -4.45 -0.96 -10.17; Mo -4.45 -1.07 10.19; Mo -2.23 -3.09 -10.87; Mo 2.23 -3.09 -10.87; Mo -2.23 -3.19 10.90; Mo 2.23 -3.19 10.90; Mo -2.23 -0.50 11.61; Mo 2.23 -0.50 11.61; Mo -4.45 1.64 -10.87; Mo -2.23 -0.40 -11.64; Mo 2.23 -0.40 -11.64; Mo -4.45 1.53 10.90; Mo 0.00 4.23 11.61; Mo 0.00 4.32 -11.64; Mo 0.00 -2.56 -12.28; Mo 0.00 -2.67 12.29; Mo -2.23 2.05 12.29; Mo 2.23 2.05 12.29; Mo -2.23 2.17 -12.28; Mo 2.23 2.17 -12.28; Mo -4.46 4.23 11.61; Mo -4.45 4.32 -11.65; Mo -4.46 -2.56 -12.28; Mo -4.46 -2.67 12.29; Mo 0.00 0.04 -13.44; Mo 0.00 2.67 13.63; Mo -2.23 -2.05 13.63; Mo 2.23 -2.05 13.63; Mo -4.46 0.04 -13.44; Mo -2.23 -4.68 -13.44; Mo 2.23 -4.68 -13.44; Mo -4.46 2.67 13.63"}, "run_times": ["relaxations with the learned potential PET-MAD, which propose the guest's sites, 3 runs (128 to 144 atoms): 54 to 167 s each on 16 vCPUs (AMD EPYC, Intel Xeon).", "r²SCAN relaxation, 6 runs (128 to 144 atoms): 139 to 876 s each on 8 vCPUs (AMD EPYC).", "r²SCAN relaxation, in which at least one calculation stopped for want of memory, 2 runs: 397 to 424 s each on 8 vCPUs (AMD EPYC).", "r²SCAN relaxation, 11 runs (128 to 145 atoms): 18 to 43 s each on one H200.", "r²SCAN relaxation, 3 runs (129 to 145 atoms): 16 to 38 s each on one H100.", "r²SCAN single point, with a search for lower electronic states, in the DFT code, 2 runs (128 to 144 atoms): 39 to 68 s each on one H100.", "r²SCAN single point, with a search for lower electronic states, in the DFT code, 9 runs (128 to 145 atoms): 38 to 91 s each on one H200.", "PBEsol stresses of the perfect crystal, for its lattice, in the DFT code (1 atoms): 5 s on 16 vCPUs (AMD EPYC).", "PBEsol single point, with a search for lower electronic states, in the DFT code, 2 runs (128 to 144 atoms): 29 to 30 s each on one H200.", "PBEsol single point, with a search for lower electronic states, in the DFT code, 2 runs (128 to 144 atoms): 22 to 32 s each on one H100.", "RPBE stresses of the perfect crystal, for its lattice, in the DFT code (1 atoms): 4 s on 16 vCPUs (AMD EPYC).", "RPBE single point, with a search for lower electronic states, in the DFT code, 4 runs (128 to 144 atoms): 15 to 31 s each on one H200.", "r²SCAN relaxation (144 atoms): 817 s on 16 vCPUs (AMD EPYC).", "r²SCAN single point, with a search for lower electronic states, in the DFT code, 2 runs (144 to 145 atoms): 950 to 1,156 s each on 32 vCPUs (AMD EPYC).", "PBEsol single point, with a search for lower electronic states, in the DFT code, 3 runs (144 to 145 atoms): 627 to 758 s each on 16 vCPUs (AMD EPYC).", "RPBE single point, with a search for lower electronic states, in the DFT code, 3 runs (144 to 145 atoms): 657 to 758 s each on 16 vCPUs (AMD EPYC)."]}